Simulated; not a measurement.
{"series": "A film of a polar (Pca2₁) fluorite-type crystal (111), 6 cation planes thick, at the polar bulk's lattice, between Ru(0001) electrodes, polarised upwards, with one O vacancy just above cation plane 4 (by its place in the cubic fluorite), on a site that is fourfold in the bulk", "what_changes": "the film", "about": "These values are gathered from the members' own records, and the series may have further members that aren't given here. A pair of members is compared in the methods that have both. The methods disagree on it if two put it in opposite orders, each by more than any stated margin, and it's otherwise too close to tell if one is within that margin. Signs are counted likewise. A percentage is null where the mean size is within the margin. Agreement between methods doesn't show that they're right.", "quantities": [{"quantity": "the energy to make the defect, in eV, against half of O₂", "methods_and_checks": ["Each is a shorted, periodic stack at 0 K, relaxed in r²SCAN+rVV10 in VASP from one domain, with interfaces that the learned potential PET-MAD proposed. The other methods are single points on that structure. The electrodes are strained onto the film, by amounts and in cells that can differ between members. An alloy is one ordered arrangement. A stack with an electrode of pure Fe, Co or Ni has collinear spin, and any other has no spin, even if it's magnetic. A defect can trade electrons with the electrodes, and a charged one is then a sheet of charge, which can cost more than a dilute one would. These energies have no measured values to be checked against. Faces of nearly the same energy can have very different barriers, and the search can miss a lower one. Between HfO₂, Hf₀.₅Zr₀.₅O₂ and ZrO₂ on one electrode, beyond the usual shift between those films, 30% of the barriers differed by over 0.25 eV (14% of their mean), and the worst by 2.5 eV, which can reverse the change on switching. So such a difference may come from the face that was found, and not from the film or electrode."], "members": [{"member": "HfO₂", "note": "There is one in 45 Å², and the emptied site is 9.7 Å above the bottom cation plane. Its cell has 45 Å², with an electrode strained by up to 2%.", "r²SCAN+rVV10": 6.75, "PBEsol": 6.2, "LDA": 6.68, "RPBE": 5.65}, {"member": "Hf₀.₅Zr₀.₅O₂", "note": "There is one in 45 Å², and the emptied site is 9.7 Å above the bottom cation plane. Its cell has 45 Å², with an electrode strained by up to 3%.", "r²SCAN+rVV10": 6.52, "PBEsol": 5.99, "LDA": 6.47, "RPBE": 5.47}, {"member": "ZrO₂", "note": "There is one in 46 Å², and the emptied site is 9.8 Å above the bottom cation plane. Its cell has 46 Å², with an electrode strained by up to 3%.", "r²SCAN+rVV10": 6.38, "PBEsol": 5.87, "LDA": 6.35, "RPBE": 5.36}], "agreement": {"margin": 0.05, "all methods": {"on_each_member's_sign": {"agree": 3, "disagree": 0}, "on_each_pair's_order": {"agree": 3, "disagree": 0}}, "PBEsol against r²SCAN+rVV10": {"on_each_member's_sign": {"agree": 3, "disagree": 0}, "on_each_pair's_order": {"agree": 3, "disagree": 0}, "mean_difference": -0.53, "mean_absolute_difference_as_percent_of_the_mean_size": 8.1, "mean_absolute_difference_in_changes_between_members_as_percent_of_their_mean_size": 10.8}, "LDA against r²SCAN+rVV10": {"on_each_member's_sign": {"agree": 3, "disagree": 0}, "on_each_pair's_order": {"agree": 3, "disagree": 0}, "mean_difference": -0.05, "mean_absolute_difference_as_percent_of_the_mean_size": 0.8, "mean_absolute_difference_in_changes_between_members_as_percent_of_their_mean_size": 10.8}, "RPBE against r²SCAN+rVV10": {"on_each_member's_sign": {"agree": 3, "disagree": 0}, "on_each_pair's_order": {"agree": 3, "disagree": 0}, "mean_difference": -1.06, "mean_absolute_difference_as_percent_of_the_mean_size": 16.1, "mean_absolute_difference_in_changes_between_members_as_percent_of_their_mean_size": 21.6}}}]}